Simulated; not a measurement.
{"series": "added HF, on α-cristobalite SiO₂(101) with 4.9 single silanols per nm²", "what_changes": "the coverage", "about": "These values are gathered from the members' own records, and the series may have further members that aren't given here. A pair of members is compared in the methods that have both. The methods disagree on it if two put it in opposite orders, each by more than any stated margin, and it's otherwise too close to tell if one is within that margin. Signs are counted likewise. A percentage is null where the mean size is within the margin. Agreement between methods doesn't show that they're right.", "quantities": [{"quantity": "the mean energy of HF(g) → HF(surface, split or whole), in eV", "methods_and_checks": ["r²SCAN+rVV10, on the lowest structures that a search on learned potentials and DFT's relaxations found. A mean or a change counts from the starting surface. RPBE, rev-vdW-DF2 and HSE06 are single points on the r²SCAN+rVV10 structures and lattice, and of those only rev-vdW-DF2 has dispersion. The cell keeps the untreated lattice, so a modified layer can be strained. Energies have no zero-point, thermal or spin–orbit terms, and none is a barrier. These values haven't been checked against measurements."], "members": [{"member": "0.6 per nm², or 1/4 for each (1×1) cell of the unreconstructed face", "note": "The added atoms lie on the surface, and break none of its back bonds. Still whole: 0 of the 1 HF. Formed, and still on the surface: 1 H₂O.", "r²SCAN+rVV10": -1.04, "RPBE": -0.8, "rev-vdW-DF2": -0.95, "HSE06": -0.94}, {"member": "1.2 per nm², or 1/2 for each (1×1) cell of the unreconstructed face", "note": "The added atoms lie on the surface, and break none of its back bonds. Still whole: 0 of the 2 HF. Formed, and still on the surface: 2 H₂O.", "r²SCAN+rVV10": -1.06, "RPBE": -0.8, "rev-vdW-DF2": -0.97, "HSE06": -0.96}, {"member": "2.5 per nm², or 1 for each (1×1) cell of the unreconstructed face", "note": "The added atoms lie on the surface, and break none of its back bonds. Still whole: 0 of the 4 HF. Formed, and still on the surface: 4 H₂O.", "r²SCAN+rVV10": -1.08, "RPBE": -0.78, "rev-vdW-DF2": -0.99, "HSE06": -0.96}, {"member": "3.7 per nm², or 3/2 for each (1×1) cell of the unreconstructed face", "note": "The added atoms lie on the surface, and break none of its back bonds. Still whole: 1 of the 6 HF. Formed, and still on the surface: 5 H₂O.", "r²SCAN+rVV10": -0.94, "RPBE": -0.65, "rev-vdW-DF2": -0.86, "HSE06": -0.81}, {"member": "4.9 per nm², or 2 for each (1×1) cell of the unreconstructed face", "note": "The added atoms lie on the surface, and break none of its back bonds. Still whole: 0 of the 8 HF. Formed, and still on the surface: 6 H₂O and 1 H₃O⁺.", "r²SCAN+rVV10": -0.88, "RPBE": -0.62, "rev-vdW-DF2": -0.81, "HSE06": -0.75}], "agreement": {"margin": 0.03, "all methods": {"on_each_member's_sign": {"agree": 5, "disagree": 0}, "on_each_pair's_order": {"agree": 6, "disagree": 0, "too_close_to_tell": 4}}, "RPBE against r²SCAN+rVV10": {"on_each_member's_sign": {"agree": 5, "disagree": 0}, "on_each_pair's_order": {"agree": 6, "disagree": 0, "too_close_to_tell": 4}, "mean_difference": 0.27, "mean_absolute_difference_as_percent_of_the_mean_size": 27.0, "mean_absolute_difference_in_changes_between_members_as_percent_of_their_mean_size": 28.8}, "rev-vdW-DF2 against r²SCAN+rVV10": {"on_each_member's_sign": {"agree": 5, "disagree": 0}, "on_each_pair's_order": {"agree": 8, "disagree": 0, "too_close_to_tell": 2}, "mean_difference": 0.084, "mean_absolute_difference_as_percent_of_the_mean_size": 8.4, "mean_absolute_difference_in_changes_between_members_as_percent_of_their_mean_size": 9.6}, "HSE06 against r²SCAN+rVV10": {"on_each_member's_sign": {"agree": 5, "disagree": 0}, "on_each_pair's_order": {"agree": 7, "disagree": 0, "too_close_to_tell": 3}, "mean_difference": 0.116, "mean_absolute_difference_as_percent_of_the_mean_size": 11.6, "mean_absolute_difference_in_changes_between_members_as_percent_of_their_mean_size": 17.3}}}, {"quantity": "the rise of the vacuum level over the slab's inside, in eV", "methods_and_checks": ["r²SCAN+rVV10, on the lowest structures that a search on learned potentials and DFT's relaxations found. A mean or a change counts from the starting surface. RPBE, rev-vdW-DF2 and HSE06 are single points on the r²SCAN+rVV10 structures and lattice, and of those only rev-vdW-DF2 has dispersion. The cell keeps the untreated lattice, so a modified layer can be strained. Energies have no zero-point, thermal or spin–orbit terms, and none is a barrier. These values haven't been checked against measurements."], "members": [{"member": "0.6 per nm², or 1/4 for each (1×1) cell of the unreconstructed face", "r²SCAN+rVV10": 0.16, "RPBE": 0.15, "rev-vdW-DF2": 0.15, "HSE06": 0.16}, {"member": "1.2 per nm², or 1/2 for each (1×1) cell of the unreconstructed face", "r²SCAN+rVV10": 0.31, "RPBE": 0.3, "rev-vdW-DF2": 0.3, "HSE06": 0.32}, {"member": "2.5 per nm², or 1 for each (1×1) cell of the unreconstructed face", "r²SCAN+rVV10": 0.53, "RPBE": 0.51, "rev-vdW-DF2": 0.51, "HSE06": 0.55}, {"member": "3.7 per nm², or 3/2 for each (1×1) cell of the unreconstructed face", "r²SCAN+rVV10": 0.56, "RPBE": 0.55, "rev-vdW-DF2": 0.55, "HSE06": 0.59}, {"member": "4.9 per nm², or 2 for each (1×1) cell of the unreconstructed face", "r²SCAN+rVV10": 1.01, "RPBE": 0.98, "rev-vdW-DF2": 0.99, "HSE06": 1.03}], "agreement": {"margin": 0.03, "all methods": {"on_each_member's_sign": {"agree": 5, "disagree": 0}, "on_each_pair's_order": {"agree": 9, "disagree": 0, "too_close_to_tell": 1}}, "RPBE against r²SCAN+rVV10": {"on_each_member's_sign": {"agree": 5, "disagree": 0}, "on_each_pair's_order": {"agree": 9, "disagree": 0, "too_close_to_tell": 1}, "mean_difference": -0.016, "mean_absolute_difference_as_percent_of_the_mean_size": 3.1, "mean_absolute_difference_in_changes_between_members_as_percent_of_their_mean_size": 2.6}, "rev-vdW-DF2 against r²SCAN+rVV10": {"on_each_member's_sign": {"agree": 5, "disagree": 0}, "on_each_pair's_order": {"agree": 9, "disagree": 0, "too_close_to_tell": 1}, "mean_difference": -0.014, "mean_absolute_difference_as_percent_of_the_mean_size": 2.7, "mean_absolute_difference_in_changes_between_members_as_percent_of_their_mean_size": 1.5}, "HSE06 against r²SCAN+rVV10": {"on_each_member's_sign": {"agree": 5, "disagree": 0}, "on_each_pair's_order": {"agree": 9, "disagree": 0, "too_close_to_tell": 1}, "mean_difference": 0.016, "mean_absolute_difference_as_percent_of_the_mean_size": 3.1, "mean_absolute_difference_in_changes_between_members_as_percent_of_their_mean_size": 3.6}}}, {"quantity": "the energy to take off H₂O(g), in eV", "methods_and_checks": ["r²SCAN+rVV10. Each value is one local removal from the lowest structure that a search found, with ligands from within 5 Å. What stays behind was only relaxed, so a value is an upper bound, and can jump by several eV between members with the atom that was within reach and how well its hole heals. All the methods share those structures, so their agreement doesn't make such a jump a trend in etching. None has been checked against a measurement. RPBE, rev-vdW-DF2 and HSE06 are single points on the r²SCAN+rVV10 structures and lattice, and of those only rev-vdW-DF2 has dispersion. The cell keeps the untreated lattice, so a modified layer can be strained. Energies have no zero-point, thermal or spin–orbit terms, and none is a barrier."], "members": [{"member": "0.6 per nm², or 1/4 for each (1×1) cell of the unreconstructed face", "note": "Bonds cut: none. It had 2 of its 2 ligands already.", "r²SCAN+rVV10": 0.69, "RPBE": 0.36, "rev-vdW-DF2": 0.64, "HSE06": 0.55}, {"member": "1.2 per nm², or 1/2 for each (1×1) cell of the unreconstructed face", "note": "Bonds cut: none. It had 2 of its 2 ligands already.", "r²SCAN+rVV10": 0.72, "RPBE": 0.38, "rev-vdW-DF2": 0.67, "HSE06": 0.58}, {"member": "2.5 per nm², or 1 for each (1×1) cell of the unreconstructed face", "note": "Bonds cut: none. It had 2 of its 2 ligands already.", "r²SCAN+rVV10": 0.84, "RPBE": 0.43, "rev-vdW-DF2": 0.78, "HSE06": 0.67}, {"member": "3.7 per nm², or 3/2 for each (1×1) cell of the unreconstructed face", "note": "Bonds cut: none. It had 2 of its 2 ligands already.", "r²SCAN+rVV10": 0.8, "RPBE": 0.38, "rev-vdW-DF2": 0.75, "HSE06": 0.62}, {"member": "4.9 per nm², or 2 for each (1×1) cell of the unreconstructed face", "note": "Bonds cut: none. It had 2 of its 2 ligands already.", "r²SCAN+rVV10": 0.65, "RPBE": 0.43, "rev-vdW-DF2": 0.63, "HSE06": 0.58}], "agreement": {"margin": 0.03, "all methods": {"on_each_member's_sign": {"agree": 5, "disagree": 0}, "on_each_pair's_order": {"agree": 2, "disagree": 3, "too_close_to_tell": 5}}, "RPBE against r²SCAN+rVV10": {"on_each_member's_sign": {"agree": 5, "disagree": 0}, "on_each_pair's_order": {"agree": 3, "disagree": 3, "too_close_to_tell": 4}, "mean_difference": -0.344, "mean_absolute_difference_as_percent_of_the_mean_size": 46.5, "mean_absolute_difference_in_changes_between_members_as_percent_of_their_mean_size": 98.0}, "rev-vdW-DF2 against r²SCAN+rVV10": {"on_each_member's_sign": {"agree": 5, "disagree": 0}, "on_each_pair's_order": {"agree": 7, "disagree": 0, "too_close_to_tell": 3}, "mean_difference": -0.046, "mean_absolute_difference_as_percent_of_the_mean_size": 6.2, "mean_absolute_difference_in_changes_between_members_as_percent_of_their_mean_size": 16.3}, "HSE06 against r²SCAN+rVV10": {"on_each_member's_sign": {"agree": 5, "disagree": 0}, "on_each_pair's_order": {"agree": 7, "disagree": 0, "too_close_to_tell": 3}, "mean_difference": -0.14, "mean_absolute_difference_as_percent_of_the_mean_size": 18.9, "mean_absolute_difference_in_changes_between_members_as_percent_of_their_mean_size": 51.0}}}, {"quantity": "the mean energy of HF(g) → HF(surface, split or whole), with the RPA, in eV", "methods_and_checks": ["r²SCAN+rVV10, as for the other mean energy. The RPA is exact exchange and the random-phase approximation's correlation on PBEsol's orbitals, in the DFT code, as single points without spin on the r²SCAN+rVV10 structures, and rSE adds renormalised single excitations. The slabs have one shifted k-point, or 2×2 where that needed a large correction, and 10 Å or more of vacuum, and the response a cutoff of 200 eV, with the DFT code's own corrections for the mesh and that cutoff. A 2×2 mesh moved three such energies by at most 2%, and six with large corrections by 1 to 22% (about 0.02 eV at most). 400 eV moved three on Si(100) by about 1%. These values haven't been checked against measurements."], "members": [{"member": "0.6 per nm², or 1/4 for each (1×1) cell of the unreconstructed face", "r²SCAN+rVV10": -1.04, "RPA": -0.92, "RPA+rSE": -1.01}, {"member": "1.2 per nm², or 1/2 for each (1×1) cell of the unreconstructed face", "r²SCAN+rVV10": -1.06, "RPA": -0.93, "RPA+rSE": -1.02}, {"member": "2.5 per nm², or 1 for each (1×1) cell of the unreconstructed face", "r²SCAN+rVV10": -1.08, "RPA": -0.95, "RPA+rSE": -1.05}, {"member": "3.7 per nm², or 3/2 for each (1×1) cell of the unreconstructed face", "r²SCAN+rVV10": -0.94, "RPA": -0.8, "RPA+rSE": -0.9}, {"member": "4.9 per nm², or 2 for each (1×1) cell of the unreconstructed face", "r²SCAN+rVV10": -0.88, "RPA": -0.73, "RPA+rSE": -0.85}], "agreement": {"margin": 0.03, "all methods": {"on_each_member's_sign": {"agree": 5, "disagree": 0}, "on_each_pair's_order": {"agree": 7, "disagree": 0, "too_close_to_tell": 3}}, "RPA against r²SCAN+rVV10": {"on_each_member's_sign": {"agree": 5, "disagree": 0}, "on_each_pair's_order": {"agree": 7, "disagree": 0, "too_close_to_tell": 3}, "mean_difference": 0.134, "mean_absolute_difference_as_percent_of_the_mean_size": 13.4, "mean_absolute_difference_in_changes_between_members_as_percent_of_their_mean_size": 13.5}, "RPA+rSE against r²SCAN+rVV10": {"on_each_member's_sign": {"agree": 5, "disagree": 0}, "on_each_pair's_order": {"agree": 8, "disagree": 0, "too_close_to_tell": 2}, "mean_difference": 0.034, "mean_absolute_difference_as_percent_of_the_mean_size": 3.4, "mean_absolute_difference_in_changes_between_members_as_percent_of_their_mean_size": 5.8}}}]}